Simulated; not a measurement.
{"material": "amorphous Al₅₃Si₃₁La₁₆ oxide", "family": "silicate, aluminate and oxynitride glasses", "design": {"Al": 53, "Mg": 0, "Sr": 0, "La": 16, "Y": 0, "Sc": 0, "Ta": 0, "Ti": 0, "nitrogen": 0}, "nominal_atomic_percent": {"Al": 19.96, "Si": 11.68, "La": 6.03, "O": 62.34}, "method": "One small cell of this glass, which a learned potential quenched from the melt. r²SCAN in the DFT code relaxed the atoms without spin, in a cell whose volume the potential had set, and HSE06 was run on the result. A gap lies between a cell's highest filled and lowest empty levels at Γ, so tail and defect states count. The formation energy is from the elements' crystals and O₂ and N₂ molecules, with no correction. The quench is many orders of magnitude faster than any real melt's, and the glass has no hydrogen or pores, so a deposited film may be denser or lighter. This composition may crystallise or unmix when it is really melted.", "check_against_measurements": "None of these values has been checked against measurements.", "atoms_in_the_cell": {"Al": 17, "La": 5, "O": 51, "Si": 9}, "shows_crystalline_order": false, "formation_energy_ev_per_atom": -3.186, "r2scan_gap_ev": 4.6, "hse06_gap_ev": 5.806, "relaxation": {"converged": true, "steps": 8, "energy_change_ev": -0.068, "largest_force_left_ev_per_angstrom": 0.018}, "structure_from_the_learned_potential": {"cubic_cell_side_angstrom": 10.308, "positions_angstrom": {"Al": [[5.971, 5.551, 9.296], [1.578, 4.306, 6.085], [2.175, 6.436, 1.025], [4.152, 7.694, 9.244], [7.075, 8.952, 3.6], [8.73, 0.395, 0.517], [7.942, 7.988, 6.551], [8.393, 4.779, 7.43], [7.276, 5.347, 5.036], [9.857, 9.609, 4.663], [0.18, 9.132, 7.621], [0.265, 3.637, 3.568], [8.028, 2.2, 5.812], [9.92, 8.371, 1.979], [2.694, 2.301, 8.2], [7.675, 3.342, 10.216], [5.777, 10.206, 5.504]], "La": [[5.371, 0.151, 1.434], [3.783, 6.942, 5.965], [1.601, 1.381, 1.355], [4.951, 3.295, 5.77], [5.327, 6.223, 2.186]], "O": [[9.092, 2.284, 7.283], [4.519, 3.606, 3.513], [4.153, 3.174, 8.704], [1.912, 3.102, 3.09], [8.93, 2.029, 9.947], [3.662, 7.208, 0.521], [8.047, 4.459, 1.166], [8.94, 0.84, 4.679], [3.329, 7.815, 3.829], [6.019, 0.107, 3.775], [9.858, 0.095, 8.671], [0.258, 7.576, 8.326], [1.427, 5.82, 9.911], [1.363, 7.758, 1.998], [1.073, 2.259, 8.973], [1.072, 9.431, 3.862], [6.632, 6.904, 10.202], [7.84, 0.943, 1.998], [1.808, 5.707, 7.166], [9.428, 8.875, 6.196], [7.283, 4.445, 8.813], [7.423, 8.357, 8.117], [9.054, 6.99, 1.409], [0.121, 3.861, 5.273], [4.207, 9.729, 6.122], [6.236, 2.307, 0.032], [5.273, 9.017, 9.599], [2.952, 5.332, 2.177], [7.684, 5.782, 3.388], [7.456, 3.924, 6.168], [2.989, 9.952, 2.152], [10.161, 9.944, 1.173], [2.707, 4.944, 4.812], [5.537, 5.59, 5.174], [2.608, 2.968, 6.591], [9.907, 4.965, 8.192], [7.536, 9.533, 0.154], [9.938, 2.219, 2.711], [3.27, 0.671, 8.331], [1.525, 9.819, 6.714], [4.875, 6.385, 8.233], [6.775, 8.648, 5.382], [3.767, 2.148, 0.796], [6.143, 8.276, 2.328], [8.116, 6.258, 6.343], [5.153, 4.616, 0.27], [10.182, 5.043, 2.671], [7.687, 2.803, 4.053], [3.127, 8.325, 7.99], [8.85, 8.801, 3.42], [6.446, 1.379, 6.179]], "Si": [[6.809, 8.416, 9.58], [4.771, 3.054, 10.203], [2.303, 8.748, 3.026], [9.882, 1.717, 8.559], [3.042, 9.802, 7.281], [8.502, 1.685, 3.261], [3.054, 4.227, 3.35], [8.764, 5.569, 2.116], [0.777, 6.055, 8.445]]}}, "structure_relaxed_by_dft": {"cubic_cell_side_angstrom": 10.308, "positions_angstrom": {"Al": [[5.961, 5.545, 9.293], [1.599, 4.31, 6.086], [2.178, 6.438, 1.045], [4.145, 7.687, 9.248], [7.073, 8.931, 3.615], [8.743, 0.378, 0.475], [7.947, 7.993, 6.56], [8.388, 4.801, 7.423], [7.29, 5.352, 5.018], [9.855, 9.619, 4.653], [0.186, 9.134, 7.629], [0.269, 3.636, 3.574], [8.018, 2.206, 5.791], [9.895, 8.355, 1.944], [2.675, 2.301, 8.194], [7.654, 3.338, 10.202], [5.78, 10.222, 5.5]], "La": [[5.383, 0.147, 1.444], [3.783, 6.96, 5.97], [1.615, 1.365, 1.424], [4.925, 3.314, 5.783], [5.364, 6.196, 2.161]], "O": [[9.1, 2.24, 7.252], [4.531, 3.591, 3.506], [4.12, 3.19, 8.709], [1.923, 3.117, 3.122], [8.917, 2.03, 9.929], [3.658, 7.216, 0.532], [8.022, 4.445, 1.163], [8.918, 0.832, 4.652], [3.307, 7.855, 3.86], [6.033, 0.099, 3.768], [9.838, 0.082, 8.699], [0.282, 7.581, 8.337], [1.429, 5.82, 9.927], [1.34, 7.758, 2.029], [1.053, 2.255, 8.947], [1.086, 9.522, 3.857], [6.616, 6.882, 10.223], [7.847, 0.964, 1.959], [1.813, 5.691, 7.197], [9.433, 8.889, 6.198], [7.263, 4.438, 8.79], [7.444, 8.317, 8.142], [9.052, 6.964, 1.373], [0.137, 3.898, 5.268], [4.199, 9.778, 6.124], [6.214, 2.291, 0.007], [5.283, 9.001, 9.605], [2.973, 5.347, 2.204], [7.697, 5.787, 3.37], [7.459, 3.933, 6.157], [2.996, 9.932, 2.126], [10.167, 9.935, 1.16], [2.765, 4.935, 4.84], [5.554, 5.615, 5.142], [2.61, 2.95, 6.578], [9.885, 4.981, 8.219], [7.554, 9.491, 0.183], [9.948, 2.215, 2.709], [3.272, 0.682, 8.352], [1.528, 9.838, 6.739], [4.87, 6.38, 8.23], [6.771, 8.658, 5.401], [3.76, 2.151, 0.806], [6.128, 8.262, 2.351], [8.121, 6.267, 6.329], [5.157, 4.597, 0.267], [10.176, 5.018, 2.648], [7.704, 2.819, 4.036], [3.141, 8.337, 7.984], [8.856, 8.775, 3.416], [6.428, 1.406, 6.158]], "Si": [[6.805, 8.389, 9.596], [4.753, 3.044, 10.193], [2.284, 8.765, 3.037], [9.871, 1.704, 8.55], [3.046, 9.82, 7.299], [8.504, 1.692, 3.24], [3.071, 4.234, 3.366], [8.768, 5.551, 2.095], [0.776, 6.052, 8.466]]}}, "run_times": ["a learned potential's quench at 7 K/ps in LAMMPS, 4 melts to a run, 4 runs (401 atoms): 3,512 to 3,620 s each on 4 vCPUs (AMD EPYC).", "a learned potential's quench of 6 small cells in LAMMPS (77 atoms): 250 s on 4 vCPUs (AMD EPYC).", "r²SCAN relaxation, 6 runs (77 to 82 atoms): 21 to 56 s each on 16 vCPUs (AMD EPYC, Intel Xeon).", "r²SCAN single point, 6 runs (77 to 82 atoms): 7 to 12 s each on 16 vCPUs (AMD EPYC, Intel Xeon).", "HSE06 single point, 6 runs (77 to 82 atoms): 16 to 21 s each on 16 vCPUs (AMD EPYC)."]}